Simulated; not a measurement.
{"reaction": "Ru(C2H5)Cp(CO)2 + AlH(CH3)2 → RuHCp(CO)2 + Al(C2H5)(CH3)2", "what": "Exchange of ligands in the gas: C2H5 on Ru changes places with H on the Al of AlH(CH3)2.", "abbreviations": {"Cp": "cyclopentadienyl, C5H5"}, "about": "One reaction of two uncharged molecules in the gas. The first is a precursor for atomic layer or chemical vapour deposition, a fragment of one or the product of its earlier exchanges, and the other a co-reactant, etchant, by-product or radical that it may meet. Such reactions run where doses overlap, and are only analogues of those on a surface. The reaction was listed by rule, so the same pair may react faster in another way, and its molecules may never have been made. Each is taken as a monomer, though some, such as BH3 and many of Al's, dimerise. Formulas show which atoms are joined, and no multiple bonds.", "method": {"program": "PySCF 2.15.1, in Gaussian basis sets with density fitting. Elements beyond Kr have scalar-relativistic core potentials, and lighter ones no relativity.", "search": "The learned potential OrbMol-v2 searched each molecule's shapes, conformers and spins. It sought the path from random guesses with the bonds half made, and by drawing the free molecules together, and followed each saddle down on both sides. Isomers of one complex are taken to interconvert freely.", "structures": "The lowest few forms of each molecule and the lowest path's saddles were relaxed in ωB97X-D3(BJ), in def2-TZVP with def2-SVP on C and H. So were that path's intermediates, and the reactants' complex and the deepest one where the potential binds them by over 34 kJ/mol, in one whole spin. That functional also gave the harmonic vibrations (by finite differences), the dipoles, the Mayer bond orders and the Hirshfeld charges, whose free atoms are spherical, spin-restricted Hartree–Fock ones.", "energies": "Single points on those structures in def2-TZVPD, with no counterpoise correction. ωB97M-V is the main method, and each molecule has the spin that is lowest in it. Open shells are unrestricted, and so is a singlet saddle, pair's complex or molecule with a partly filled d shell, where ωB97X-D3(BJ) finds that lower. Those states were tested for stability only in that functional, from which the others start. The d⁰ molecules of Cr, Ru and Os were tested too, unless a doubt says otherwise, but are taken as open shells only where all four functionals prefer that by 8 kJ/mol or more, since exact exchange favours it. Other singlet molecules are restricted and untested. r²SCAN has no exact exchange, and usually puts barriers too low. Spin–orbit coupling is left out, but for the levels of free O, OH and halogen atoms, which are from separate first-order PBE0 runs in our DFT code.", "thermal_terms": "Ideal gases at 1 bar, of rigid rotors with unscaled harmonic vibrations, each in one conformer. The entropy of modes under about 100 cm⁻¹ is damped by Grimme's formula. All the methods share these terms.", "rates": "Transition-state theory from the free reactants over each saddle, with Eckart's tunnelling. That is in series with their meeting, as hard spheres 5 Å across, and with the products' parting, by detailed balance with such a meeting (or for a single product, with its falling apart at kT/h). They're forward rates, in the limit of high pressure, with any complex in a steady state. An error of 10 kJ/mol changes one eightfold at 300 °C. The shared entropies' error can be tenfold too, and isn't in the spread."}, "known_errors": ["Against measurements on small molecules, ωB97M-V missed three of our five marks. Its reaction enthalpies are off by 7 kJ/mol on average (8%) in 27 cases with no transition metal, which passed, and by 20 (24%) in 14 with one, which missed. Its 16 rates of abstraction are off threefold on average, which passed. Its 12 other rates are off twentyfold, and their changes between like cases by 106%, which missed. The worst are its only two of transition metals: Ti(NMe2)4 with NH3 is ten million times too slow, for no known reason, and Fe(CO)4 with H2, which changes spin, 20,000 times too fast. Its 20 activation energies are off by 7 kJ/mol (42%), which missed. In that order CCSD(T), which lacks that Ti case, is off by 6%, 16%, elevenfold, eightfold and 21%. Four more cases have no calculated rate. Nearly all the rates are of silanes and germanes, and none is of Mo, W, Ru, Rh or Ir, nor of an exchange between centres, a silylation, an addition to an oxo or a transfer of O.", "In 47 random cases with a rate, most of them small, a separate search from other random starts gave one over ten times higher in 1 (2%), by 300,000 times, and over ten times lower in 2.", "DFT refines only the potential's lowest saddle for a stage, unless that fails. "], "molecules": {"Ru(C2H5)Cp(CO)2": {"spin": "singlet", "reacting_bonds": ["Ru–C 2.13 Å, order 0.91"], "charges_e": ["Ru +0.33"], "dipole_D": 2.94, "symmetry_number": 1}, "AlH(CH3)2": {"spin": "singlet", "reacting_bonds": ["Al–H 1.59 Å, order 0.94"], "charges_e": ["Al +0.55"], "dipole_D": 0.75, "symmetry_number": 2}, "RuHCp(CO)2": {"spin": "singlet", "reacting_bonds": ["Ru–H 1.58 Å, order 0.82"], "charges_e": ["Ru +0.26"], "dipole_D": 3.16, "symmetry_number": 1}, "Al(C2H5)(CH3)2": {"spin": "singlet", "reacting_bonds": ["Al–C 1.96 Å, order 1.01"], "charges_e": ["Al +0.58"], "dipole_D": 0.1, "symmetry_number": 1}}, "reaction_enthalpy_at_298_K_kJ_mol": {"ωB97M-V": -60.3, "PW6B95-D3(BJ)": -57.0, "PBE0-D3(BJ)": -60.3, "r²SCAN-D4": -57.6, "range": "3.3 kJ/mol, 6% of their mean size", "signs": "agree"}, "of_which_zero_point_kJ_mol": 0.5, "reaction_entropy_at_298_K_J_mol_K": 14.2, "ωB97M-V_reaction_free_energy_at_1_bar_kJ_mol": {"100 °C": -65.4, "200 °C": -66.6, "300 °C": -67.8, "400 °C": -68.9}, "paths": [{"whole_spin": "singlet", "tries": 224, "path": "The lowest found. A lower one may exist.", "stages": [{"saddle_between": "the reactants' complex and the products' complex, by descents on the potential, whose saddle is like this one", "imaginary_mode_cm-1": "402i", "enthalpy_over_the_free_reactants_at_298_K_kJ_mol": {"ωB97M-V": 107.3, "PW6B95-D3(BJ)": 94.1, "PBE0-D3(BJ)": 101.4, "r²SCAN-D4": 98.7, "range": "13.2 kJ/mol, 13% of their mean size", "signs": "agree"}, "of_which_zero_point_kJ_mol": 2.3, "entropy_at_298_K_J_mol_K": -194.1, "parting": ["Ru–C 2.81 Å, order 0.25", "Al–H 1.65 Å, order 0.58"], "forming": ["Ru–H 2.28 Å, order 0.28", "Al–C 2.09 Å, order 0.71"], "other_bonds_between_the_two": ["Ru–Al 2.93 Å, order 0.20"], "charge_on_the_first_reactants_atoms_e": 0.36, "structure_Å": "Ru 0.00 0.00 0.00; C 2.77 0.43 -0.18; H 2.59 1.10 -1.03; H 3.69 0.88 0.25; C 3.18 -0.97 -0.64; H 3.37 -1.63 0.22; H 2.41 -1.46 -1.25; H 4.10 -0.96 -1.24; C 0.26 -2.15 0.61; H 1.23 -2.65 0.62; C -0.37 -1.50 1.74; H 0.08 -1.38 2.72; C -1.62 -1.01 1.34; H -2.31 -0.44 1.95; C -1.76 -1.27 -0.08; H -2.63 -1.05 -0.69; C -0.62 -2.07 -0.48; H -0.46 -2.48 -1.48; C 0.43 0.27 -1.78; O 0.64 0.36 -2.90; C -0.74 1.74 0.10; O -1.25 2.75 0.19; Al 2.14 0.96 1.74; C 2.73 2.84 1.92; H 2.27 3.49 1.15; H 3.83 2.95 1.80; H 2.47 3.27 2.90; C 2.93 -0.43 2.91; H 4.03 -0.45 2.81; H 2.72 -0.24 3.98; H 2.58 -1.45 2.69; H 0.51 1.00 1.98"}], "lowest_complexes_found": [{"what": "the products' complex", "enthalpy_over_the_free_reactants_at_298_K_kJ_mol": {"ωB97M-V": -111.7, "PW6B95-D3(BJ)": -110.0, "PBE0-D3(BJ)": -109.6, "r²SCAN-D4": -102.2, "range": "9.5 kJ/mol, 9% of their mean size", "signs": "agree"}, "entropy_at_298_K_J_mol_K": -181.2, "parting": ["Ru–C 4.00 Å, order 0.00", "Al–H 1.95 Å, order 0.18"], "forming": ["Ru–H 1.60 Å, order 0.69", "Al–C 1.98 Å, order 0.99"], "other_bonds_between_the_two": ["Ru–Al 3.02 Å, order 0.16"], "charge_on_the_first_reactants_atoms_e": 0.15}, {"what": "the reactants' complex", "enthalpy_over_the_free_reactants_at_298_K_kJ_mol": {"ωB97M-V": -20.8, "PW6B95-D3(BJ)": -25.0, "PBE0-D3(BJ)": -17.5, "r²SCAN-D4": -12.7, "range": "12.3 kJ/mol, 65% of their mean size", "signs": "agree"}, "entropy_at_298_K_J_mol_K": -190.4, "parting": ["Ru–C 2.15 Å, order 0.89", "Al–H 1.60 Å, order 0.93"], "forming": ["Ru–H 3.57 Å, order 0.00", "Al–C 3.03 Å, order 0.06"], "charge_on_the_first_reactants_atoms_e": 0.22}]}], "rates": {"°C": [100, 200, 300, 400], "log10_rate_constant_cm3_per_molecule_and_s": {"ωB97M-V": [-31.5, -28.2, -25.9, -24.3], "PW6B95-D3(BJ)": [-29.7, -26.7, -24.7, -23.3], "PBE0-D3(BJ)": [-30.7, -27.5, -25.4, -23.9], "r²SCAN-D4": [-30.3, -27.2, -25.2, -23.7], "range": [1.8, 1.5, 1.2, 1.0]}, "ωB97M-V_log10_chance_per_collision": [-22.0, -18.7, -16.5, -15.0], "ωB97M-V_limited_at_300_°C_by": "a saddle", "ωB97M-V_tunnelling_factor_at_the_highest_saddle": [1.1, 1.1, 1.0, 1.0]}, "run_times": ["search over shapes, conformers and spins, with the learned potential OrbMol-v2, 4 runs (10 to 22 atoms): 15 to 219 s each on 4 vCPUs (AMD EPYC).", "ωB97X-D3(BJ) relaxations and vibrations, and single points in four functionals, in PySCF, 2 runs (16 to 22 atoms): 1,424 to 4,046 s each on 8 vCPUs (AMD EPYC).", "ωB97X-D3(BJ) relaxations and vibrations, and single points in four functionals, in PySCF, 2 runs (10 to 16 atoms): 106 to 486 s each on 4 vCPUs (AMD EPYC).", "search for a reaction's path, with the learned potential OrbMol-v2, 2 runs (32 atoms): 2,119 to 2,366 s each on 16 vCPUs (AMD EPYC, Intel Xeon).", "ωB97X-D3(BJ) saddle search and vibrations, and single points in four functionals, in PySCF (32 atoms): 7,840 s on 16 vCPUs (AMD EPYC).", "ωB97X-D3(BJ) relaxation of a complex, its vibrations, and single points in four functionals, in PySCF, 2 runs (32 atoms): 6,879 to 8,776 s each on 16 vCPUs (AMD EPYC)."]}